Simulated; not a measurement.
{"subject": "Diffusion of P in place of Al, with one Al vacancy, along the Σ5 (310)[001] symmetric tilt boundary of IrAl (CsCl type)", "series": ["Vacancies, alone or with a guest, diffusing along the Σ5 (310)[001] symmetric tilt boundary of IrAl (CsCl type), in which the moving element changes", "Diffusion of P in place of Al, with one Al vacancy, along grain boundaries of IrAl (CsCl type), in which the boundary changes"], "method": "Plane-wave PAW r²SCAN in our DFT code, at a cutoff of 570 eV, with no spin–orbit coupling, zero-point energy, tunnelling or entropy. The periodic cell has 156 sites and one defect, 9.0 Å from its images. Its size is fixed, as are the atoms at its second boundary, 12.8 Å away. The perfect crystal's cell has 128 sites, and meshes that are about as dense. A learned potential proposed the defect's forms and the hops between them, some of several atoms at once, within about 4.5 Å of the boundary. An optimiser of ours then relaxed on r²SCAN's forces the forms that might be lowest, and the forms and saddles of the lowest routes, aiming at 0.03 eV/Å, on 4 k-points and with a Gaussian smearing of 0.25 eV. Those runs had no spin. It passed by those of the host's hops that the potential, corrected by the case's DFT results, put about 0.3 eV or more under their route's top. For some lesser hop it found only a path that stays under the route's top, and no saddle. Hops in which atoms pass from site to site in a ring round the cell, or that take an antisite about half its width from the rest of the defect, were left out. Each relaxed hop was traced from end to end, in steps that move no atom by more than about 1 Å, so a short one may have no points but its ends and its top. No frequencies were calculated. Each energy is a single point on 26 k-points, with a search for lower electronic states, extrapolated from a smearing of 0.15 eV. There the program solves a few k-points and interpolates to the rest, and the search's trials take a coarser mesh. The other methods are such single points on r²SCAN's deciding structures, on 26 k-points, scaled to their own volume of IrAl: PBEsol (330 eV, lengths × 0.9984) and RPBE (330 eV, lengths × 1.0128). Lengths, charges and moments are r²SCAN's. A route is a chain of hops that carries P on without end, at least partly along the named direction, and its migration barrier is its highest point over that defect's lowest form. A guest and its vacancy or extra atom travel together, within about half the cell's width, so routes on which they part are left out. Of the host's atoms only Al was sent from site to site, so forms and routes with antisites weren't sought, though any that turned up count. They could raise or lower the barrier. Each migration barrier counts from the lowest state in its own cell, so where the boundary binds the mover it can have a higher one than the crystal and still carry more.", "known_errors": "In random cases without a gap, a second search, twice as hard and on another potential, changed the easiest direction's value by 0.03 eV on average (2% of the mean value), and by over 0.1 eV in 4 of 32, and the other direction's by 0.02 eV on average (1% of the mean value), and by over 0.1 eV in 3 of 32. In tests, mostly of metals' grain boundaries, a new search in a cell of about twice the area changed the easiest direction's value by 0.15 eV on average (8% of the mean value), and by over 0.1 eV in 7 of 12, and the other direction's by 0.13 eV on average (6% of the mean value), and by over 0.1 eV in 3 of 11. One ordered boundary or interface at 0 K isn't a real one, which is more disordered and has many routes. Perfect IrAl is barely stable against vacancies, and in r²SCAN slightly unstable. ", "lab_check": "Too few measurements could be compared to pass or fail our migration barriers in conducting compounds. The mean error of r²SCAN was 1.56 eV for 3 loosely measured activation energies of guests in films of TiN (205% of their size, with all of ours too high). Such measurements disagree widely, and a film may have open gaps between its grains.", "clean_boundary": {"method": "r²SCAN", "crystal": "CsCl type", "sigma": 5, "disorientation_deg": 36.87, "energy_J_m2": 1.369, "excess_volume_A": 0.5, "work_of_separation_J_m2": 3.67, "roomiest_hole_radius_A": 2.25, "roomiest_hole_radius_in_the_bulk_A": 1.67, "repeat_in_coincidence_cells": 1, "found_by": "A search of 1,011 trials on interatomic potentials, ranked by the learned PET-MAD, varied the grains' slide, the boundary's number of atoms and its repeat, at the crystal's composition. r²SCAN relaxed the lowest candidates, and this is the lowest of those that ended soundly, or the simplest that ties with it."}, "doubts": ["Some of these results are doubtful; see the notes after them."], "in_the_perfect_crystal": [{"defect": "P in place of Al, with one Al vacancy", "searched": {"PET-MAD": {"starts": 20, "forms": 4, "paths": 5}, "r²SCAN": {"forms": 2, "paths": 2}}, "forms": [{"form": "A", "P": {"neighbours_A": {"Ir": [2.41, 2.42, 2.42, 2.42, 2.67, 2.68, 2.68, 2.7]}, "next_atom_beyond_those_A": 3.03, "Voronoi_volume_A3": 13.3, "from_the_nearest_Al_site_A": 0.23, "Bader_charge_e": 0.11}, "emptiest_Al_site_before_it_was_emptied": {"neighbours_A": {"Ir": [2.59, 2.59, 2.59, 2.59, 2.59, 2.59, 2.59, 2.59], "Al": [2.99, 2.99, 2.99, 2.99, 2.99, 2.99]}, "next_atom_beyond_those_A": 4.23, "Voronoi_volume_A3": 13.4}, "nearest_atom_to_that_site_now_A": 2.58, "P_to_that_A": 2.77, "over_the_lowest_form_eV": {"r²SCAN": 0.0}}, {"form": "B", "P": {"neighbours_A": {"Ir": [2.46, 2.46, 2.54, 2.54, 2.55, 2.55, 2.62, 2.62], "Al": [2.98, 2.99, 3.02, 3.03, 3.1, 3.1]}, "next_atom_beyond_those_A": 4.18, "Voronoi_volume_A3": 12.9, "from_the_nearest_Al_site_A": 0.09, "Bader_charge_e": 0.1}, "emptiest_Al_site_before_it_was_emptied": {"neighbours_A": {"Ir": [2.59, 2.59, 2.59, 2.59, 2.59, 2.59, 2.59, 2.59], "Al": [2.99, 2.99, 2.99, 2.99, 2.99, 2.99]}, "next_atom_beyond_those_A": 4.23, "Voronoi_volume_A3": 13.4}, "nearest_atom_to_that_site_now_A": 2.6, "P_to_that_A": 4.14, "over_the_lowest_form_eV": {"r²SCAN": 0.43}}], "main_hops": [{"hop": 1, "between_forms": ["A", "A"], "atoms_that_move_A": [["P", 2.54]], "P_at_the_top": {"neighbours_A": {"Ir": [2.19, 2.2, 2.2, 2.2]}, "next_atom_beyond_those_A": 3.34, "Voronoi_volume_A3": 16.2, "Bader_charge_e": 0.45}, "top_over_its_two_ends_eV": {"r²SCAN": [0.76, 0.76]}, "top_over_the_lowest_form_eV": {"r²SCAN": 0.76}}, {"hop": 2, "between_forms": ["A", "B"], "atoms_that_move_A": [["Al", 2.87]], "Al_at_the_top": {"neighbours_A": {"Ir": [2.3, 2.3, 2.33, 2.33]}, "next_atom_beyond_those_A": 3.25, "Voronoi_volume_A3": 17.3, "Bader_charge_e": 2.18}, "top_over_its_two_ends_eV": {"r²SCAN": [2.63, 2.19]}, "top_over_the_lowest_form_eV": {"r²SCAN": 2.63}}], "lowest_route_in_any_direction": {"hops_in_a_repeat": 5, "repeat_A": 2.99, "highest_hop": 2, "migration_barrier_eV": {"r²SCAN": 2.63, "PBEsol": 2.56, "RPBE": 2.32}}}], "at_the_boundary": [{"defect": "P in place of Al, with one Al vacancy", "searched": {"PET-MAD": {"starts": 91, "forms": 113, "paths": 341}, "r²SCAN": {"forms": 47, "paths": 38, "further_tops_looked_at": 9}}, "forms": [{"form": "A", "P": {"height_A": 1.33, "neighbours_A": {"Ir": [2.34, 2.37, 2.42, 2.48], "Al": [2.37]}, "next_atom_beyond_those_A": 2.82, "Voronoi_volume_A3": 14.9, "from_the_nearest_Al_site_A": 0.25, "Bader_charge_e": -0.36}, "emptiest_Al_site_before_it_was_emptied": {"height_A": 1.3, "neighbours_A": {"Ir": [2.52, 2.52, 2.55, 2.55, 2.64, 2.64], "Al": [2.6, 2.88, 2.92, 2.99, 2.99, 3.11]}, "next_atom_beyond_those_A": 3.96, "Voronoi_volume_A3": 14.5}, "nearest_atom_to_that_site_now_A": 2.29, "P_to_that_A": 2.89, "over_the_lowest_form_eV": {"r²SCAN": 0.0}}, {"form": "B", "P": {"height_A": 0.0, "neighbours_A": {"Al": [2.32, 2.47, 2.53, 2.7, 3.01], "Ir": [2.35, 2.39, 2.45]}, "next_atom_beyond_those_A": 3.41, "Voronoi_volume_A3": 14.0, "from_the_nearest_Al_site_A": 1.85, "Bader_charge_e": -1.07}, "emptiest_Al_site_before_it_was_emptied": {"height_A": 1.3, "neighbours_A": {"Ir": [2.52, 2.52, 2.55, 2.55, 2.64, 2.64], "Al": [2.6, 2.88, 2.92, 2.99, 2.99, 3.11]}, "next_atom_beyond_those_A": 3.96, "Voronoi_volume_A3": 14.5}, "nearest_atom_to_that_site_now_A": 2.08, "P_to_that_A": 4.39, "host_atoms_well_off_their_sites": 1, "over_the_lowest_form_eV": {"r²SCAN": 0.65}}, {"form": "C", "P": {"height_A": 0.0, "neighbours_A": {"Ir": [2.36, 2.4, 2.4], "Al": [2.57, 2.65, 2.65]}, "next_atom_beyond_those_A": 3.17, "Voronoi_volume_A3": 17.8, "from_the_nearest_Al_site_A": 1.68, "Bader_charge_e": -0.35}, "emptiest_Al_site_before_it_was_emptied": {"height_A": 1.3, "neighbours_A": {"Ir": [2.52, 2.52, 2.55, 2.55, 2.64, 2.64], "Al": [2.6, 2.88, 2.92, 2.99, 2.99, 3.11]}, "next_atom_beyond_those_A": 3.96, "Voronoi_volume_A3": 14.5}, "nearest_atom_to_that_site_now_A": 1.68, "P_to_that_A": 1.68, "over_the_lowest_form_eV": {"r²SCAN": 0.9}}, {"form": "D", "P": {"height_A": 0.26, "neighbours_A": {"Ir": [2.28, 2.28, 2.39, 2.39, 2.42, 2.43], "Al": [2.57]}, "next_atom_beyond_those_A": 3.21, "Voronoi_volume_A3": 14.0, "from_the_nearest_Al_site_A": 1.82, "Bader_charge_e": 0.01}, "emptiest_Al_site_before_it_was_emptied": {"height_A": 0.0, "neighbours_A": {"Ir": [2.71, 2.71, 2.71, 2.71, 2.73, 2.73, 2.73, 2.73], "Al": [2.99, 2.99, 3.11, 3.11, 3.24, 3.24]}, "next_atom_beyond_those_A": 4.27, "Voronoi_volume_A3": 15.9}, "nearest_atom_to_that_site_now_A": 2.68, "P_to_that_A": 4.34, "over_the_lowest_form_eV": {"r²SCAN": 2.15}}, {"form": "E", "P": {"height_A": 0.41, "neighbours_A": {"Ir": [2.15, 2.18, 2.21, 2.46]}, "next_atom_beyond_those_A": 2.86, "Voronoi_volume_A3": 16.6, "from_the_nearest_Al_site_A": 2.17, "Bader_charge_e": 0.32}, "antisites": ["Ir on Al, 4.3 Å from the empty site"], "atoms_between_sites": ["P"], "element_of_the_empty_site": "Al", "emptiest_Al_site_before_it_was_emptied": {"height_A": 1.96, "neighbours_A": {"Ir": [2.53, 2.53, 2.66, 2.66, 2.7, 2.7, 2.72, 2.72], "Al": [2.92, 2.99, 2.99, 3.02, 3.18]}, "next_atom_beyond_those_A": 3.91, "Voronoi_volume_A3": 14.6}, "nearest_atom_to_that_site_now_A": 0.24, "P_to_that_A": 2.31, "host_atoms_well_off_their_sites": 1, "over_the_lowest_form_eV": {"r²SCAN": 2.4}}, {"form": "F", "P": {"height_A": 0.04, "neighbours_A": {"Ir": [2.27, 2.28, 2.3, 2.31, 2.47, 2.48], "Al": [2.43, 2.47]}, "next_atom_beyond_those_A": 3.64, "Voronoi_volume_A3": 11.5, "from_the_nearest_Al_site_A": 2.1, "Bader_charge_e": -0.38}, "emptiest_Al_site_before_it_was_emptied": {"height_A": 0.0, "neighbours_A": {"Ir": [2.71, 2.71, 2.71, 2.71, 2.73, 2.73, 2.73, 2.73], "Al": [2.99, 2.99, 3.11, 3.11, 3.24, 3.24]}, "next_atom_beyond_those_A": 4.27, "Voronoi_volume_A3": 15.9}, "nearest_atom_to_that_site_now_A": 2.79, "P_to_that_A": 2.93, "over_the_lowest_form_eV": {"r²SCAN": 2.83}}, {"form": "G", "P": {"height_A": 0.19, "neighbours_A": {"Ir": [2.13, 2.18, 2.29, 2.32]}, "next_atom_beyond_those_A": 2.58, "Voronoi_volume_A3": 13.2, "from_the_nearest_Al_site_A": 2.08, "Bader_charge_e": 0.2}, "antisites": ["Ir on Al, 4.3 Å from the empty site"], "atoms_between_sites": ["P"], "element_of_the_empty_site": "Al", "emptiest_Al_site_before_it_was_emptied": {"height_A": 3.09, "neighbours_A": {"Ir": [2.49, 2.49, 2.6, 2.6, 2.61, 2.61, 2.63, 2.63]}, "next_atom_beyond_those_A": 2.96, "Voronoi_volume_A3": 13.4}, "nearest_atom_to_that_site_now_A": 2.41, "P_to_that_A": 4.41, "host_atoms_well_off_their_sites": 1, "over_the_lowest_form_eV": {"r²SCAN": 3.1}}], "main_hops": [{"hop": 1, "between_forms": ["C", "C"], "atoms_that_move_A": [["P", 1.73]], "P_at_the_top": {"height_A": 0.0, "neighbours_A": {"Ir": [2.4, 2.4], "Al": [2.65]}, "next_atom_beyond_those_A": 3.05, "Voronoi_volume_A3": 18.6, "Bader_charge_e": 0.01}, "top_over_its_two_ends_eV": {"r²SCAN": [0.42, 0.42]}, "top_over_the_lowest_form_eV": {"r²SCAN": 1.32}}, {"hop": 2, "between_forms": ["B", "C"], "atoms_that_move_A": [["Al", 2.0]], "Al_at_the_top": {"height_A": 0.98, "neighbours_A": {"Ir": [2.34, 2.44, 2.44], "Al": [2.52]}, "next_atom_beyond_those_A": 3.05, "Voronoi_volume_A3": 17.3, "Bader_charge_e": 1.98}, "top_over_its_two_ends_eV": {"r²SCAN": [0.89, 0.64]}, "top_over_the_lowest_form_eV": {"r²SCAN": 1.54}}, {"hop": 3, "between_forms": ["F", "D"], "atoms_that_move_A": [["P", 2.97]], "P_at_the_top": {"height_A": 0.1, "neighbours_A": {"Ir": [2.16, 2.16, 2.2]}, "next_atom_beyond_those_A": 2.49, "Voronoi_volume_A3": 15.1, "Bader_charge_e": -0.13}, "top_over_its_two_ends_eV": {"r²SCAN": [0.92, 1.61]}, "top_over_the_lowest_form_eV": {"r²SCAN": 3.75}}, {"hop": 4, "between_forms": ["G", "E"], "atoms_that_move_A": [["Al", 3.01], ["Al", 2.79]], "Al_at_the_top": {"height_A": 1.76, "neighbours_A": {"Ir": [2.33, 2.38]}, "next_atom_beyond_those_A": 2.76, "Voronoi_volume_A3": 19.6}, "top_over_its_two_ends_eV": {"r²SCAN": [0.82, 1.53]}, "top_over_the_lowest_form_eV": {"r²SCAN": 3.93}}], "lowest_route_along_[001]": {"hops_in_a_repeat": 6, "repeat_A": {"[001]": 2.99, "[1-30]": 0.0}, "highest_hop": 2, "migration_barrier_eV": {"r²SCAN": 1.54, "PBEsol": 1.59, "RPBE": 1.4}}, "lowest_route_along_[1-30]": {"hops_in_a_repeat": 30, "repeat_A": {"[001]": 2.99, "[1-30]": 9.47}, "highest_hop": 4, "migration_barrier_eV": {"r²SCAN": 3.93, "PBEsol": 3.79, "RPBE": 3.42}}}], "result": {"in the perfect crystal": {"migration_barrier_eV": {"r²SCAN": 2.63, "PBEsol": 2.56, "RPBE": 2.32}}, "along [001]": {"migration_barrier_eV": {"r²SCAN": 1.54, "PBEsol": 1.59, "RPBE": 1.4}}, "along [1-30]": {"migration_barrier_eV": {"r²SCAN": 3.93, "PBEsol": 3.79, "RPBE": 3.42}}, "easiest_direction_less_the_perfect_crystal_eV": {"r²SCAN": -1.09, "PBEsol": -0.97, "RPBE": -0.91}, "with_the_segregation_energy_counted": {"about": "That difference plus the segregation energy is the change in the activation energy of the flux that this defect carries, while it's dilute and in equilibrium with the perfect crystal. A strongly bound one soon fills its sites, and then gains less. Another defect may carry more.", "easiest_direction_less_the_perfect_crystal_eV": {"r²SCAN": -2.81, "PBEsol": -2.51, "RPBE": -2.41}, "agreement": "The methods agree on the sign. In r²SCAN, PBEsol and RPBE that flux has a lower activation energy along the boundary. They span 0.40 eV, or 14% of the largest."}, "second_code": "On the same structures and the relaxations' k-points, r²SCAN gives the easiest route a migration barrier of 1.53 eV in our DFT code and 1.52 eV in VASP, 1% apart.", "log10_rates": {"about": "The common logarithm of (kT/h) exp(−E/kT), per second, with that migration barrier as E. The prefactor is assumed, and entropies and correlation are left out, so it may be off by a few powers of ten. It's for a defect that is already there.", "at_100_C": {"easiest direction": {"r²SCAN": -7.9, "PBEsol": -8.6, "RPBE": -6.0, "spread": 2.6}, "perfect crystal": {"r²SCAN": -22.6, "PBEsol": -21.7, "RPBE": -18.4, "spread": 4.2}}, "at_400_C": {"easiest direction": {"r²SCAN": 1.6, "PBEsol": 1.2, "RPBE": 2.7, "spread": 1.5}, "perfect crystal": {"r²SCAN": -6.5, "PBEsol": -6.0, "RPBE": -4.2, "spread": 2.3}}}}, "structures": {"of": "P in place of Al, with one Al vacancy, at the boundary, relaxed in r²SCAN", "cell_A": [[8.9808, 0.0, 0.0], [0.0, 9.4666, 0.0], [0.0, 0.0, 25.6128]], "boundary_at_z_A": 12.81, "symbols": "Ir Ir Ir Ir Ir Ir Ir Ir Ir Al Al Al Al Al Al Al Al Al Al Al Al Al Al Al Ir Ir Ir Ir Ir Ir Ir Ir Ir Ir Ir Ir Ir Ir Ir Ir Ir Ir Ir Ir Ir Ir Ir Ir Ir Ir Ir Ir Ir Ir Ir Ir Ir Ir Ir Ir Ir Ir Ir Ir Ir Ir Ir Ir Ir Ir Ir Ir Ir Ir Ir Ir Ir Ir Ir Ir Ir Ir Ir Ir Ir Ir Ir Ir Ir Ir Ir Ir Ir Al Al Al Al Al Al Al Al Al Al Al Al Al Al Al Al Al Al Al Al Al Al Al Al Al Al Al Al Al Al Al Al Al Al Al Al Al Al Al Al Al Al Al Al Al Al Al Al Al Al Al Al Al Al Al Al Al Al Al Al Al P", "lowest_form_A": [[0.0, 9.08, 0.0], [0.0, 6.04, 1.29], [0.0, 6.04, 24.32], [2.99, 9.08, 0.0], [2.99, 6.04, 1.29], [2.99, 6.04, 24.32], [5.99, 9.08, 0.0], [5.99, 6.04, 1.29], [5.99, 6.04, 24.32], [1.5, 4.19, 0.0], [1.5, 1.36, 1.3], [1.5, 7.98, 1.96], [1.5, 7.98, 23.66], [1.5, 1.36, 24.31], [4.49, 4.19, 0.0], [4.49, 1.36, 1.3], [4.49, 7.98, 1.96], [4.49, 7.98, 23.66], [4.49, 1.36, 24.31], [7.48, 4.19, 0.0], [7.48, 1.36, 1.3], [7.48, 7.98, 1.96], [7.48, 7.98, 23.66], [7.48, 1.36, 24.31], [-0.0, 3.26, 2.1], [-0.0, 0.38, 3.09], [-0.0, 7.08, 4.06], [-0.0, 4.22, 5.01], [-0.0, 1.37, 5.94], [-0.0, 8.03, 6.93], [-0.01, 5.18, 7.83], [-0.0, 2.33, 8.79], [0.04, 8.99, 9.89], [0.02, 6.22, 10.76], [-0.01, 3.41, 11.51], [-0.02, 0.76, 12.93], [-0.0, 3.48, 14.11], [0.02, 6.3, 14.82], [0.03, 9.11, 15.85], [0.0, 2.44, 16.85], [0.01, 5.28, 17.77], [0.01, 8.1, 18.68], [0.0, 1.44, 19.69], [0.0, 4.28, 20.6], [0.0, 7.12, 21.55], [0.0, 0.41, 22.52], [0.0, 3.27, 23.52], [2.99, 3.26, 2.1], [2.99, 0.38, 3.09], [2.99, 7.07, 4.05], [2.99, 4.22, 5.0], [2.99, 1.38, 5.93], [3.0, 8.02, 6.92], [3.0, 5.18, 7.82], [2.99, 2.33, 8.78], [2.94, 8.99, 9.85], [2.96, 6.14, 10.72], [3.01, 3.38, 11.51], [3.02, 0.78, 12.94], [3.01, 3.47, 14.11], [3.01, 6.32, 14.78], [3.0, 9.1, 15.81], [3.0, 2.44, 16.85], [3.0, 5.29, 17.77], [3.0, 8.1, 18.67], [3.0, 1.45, 19.69], [3.0, 4.28, 20.6], [3.0, 7.12, 21.55], [3.0, 0.41, 22.52], [3.0, 3.27, 23.52], [5.99, 3.26, 2.1], [5.99, 0.38, 3.09], [5.99, 7.08, 4.06], [5.99, 4.22, 5.0], [5.99, 1.38, 5.93], [5.98, 8.03, 6.93], [5.98, 5.2, 7.82], [5.98, 2.34, 8.77], [5.95, 9.03, 9.76], [6.0, 6.13, 10.72], [5.98, 3.37, 11.53], [6.03, 0.55, 12.86], [5.99, 3.49, 14.09], [5.98, 6.3, 14.82], [5.97, 9.11, 15.85], [5.99, 2.44, 16.85], [5.99, 5.28, 17.77], [5.99, 8.1, 18.67], [5.99, 1.44, 19.69], [5.99, 4.28, 20.6], [5.99, 7.12, 21.55], [5.99, 0.41, 22.52], [5.99, 3.27, 23.52], [1.5, 5.17, 3.09], [1.49, 2.34, 4.02], [1.5, 8.94, 5.01], [1.49, 6.13, 5.93], [1.5, 3.27, 6.92], [1.51, 0.44, 7.91], [1.5, 7.06, 8.79], [1.5, 4.27, 9.74], [1.5, 1.46, 10.89], [1.51, 5.21, 12.82], [1.5, 8.25, 13.82], [1.5, 1.56, 14.84], [1.51, 4.39, 15.85], [1.51, 7.17, 16.72], [1.52, 0.55, 17.75], [1.5, 3.36, 18.71], [1.5, 6.2, 19.67], [1.5, 8.99, 20.6], [1.5, 2.38, 21.6], [1.5, 5.2, 22.52], [4.49, 5.17, 3.09], [4.49, 2.34, 4.02], [4.49, 8.94, 5.0], [4.49, 6.14, 5.93], [4.49, 3.27, 6.91], [4.47, 0.46, 7.87], [4.49, 7.1, 8.9], [4.5, 4.24, 9.73], [4.49, 1.38, 10.88], [4.47, 5.3, 12.76], [4.49, 8.22, 13.8], [4.52, 1.55, 14.82], [4.49, 4.39, 15.86], [4.48, 7.17, 16.73], [4.48, 0.55, 17.74], [4.49, 3.36, 18.71], [4.49, 6.2, 19.67], [4.49, 8.99, 20.6], [4.49, 2.38, 21.6], [4.49, 5.2, 22.52], [7.48, 5.17, 3.09], [7.48, 2.34, 4.02], [7.48, 8.94, 5.01], [7.48, 6.14, 5.93], [7.48, 3.27, 6.92], [7.48, 0.45, 7.9], [7.47, 7.09, 8.85], [7.46, 4.28, 9.74], [7.48, 1.45, 10.84], [7.32, 8.1, 11.55], [7.49, 5.28, 12.79], [7.51, 8.24, 14.09], [7.47, 1.56, 14.82], [7.49, 4.39, 15.86], [7.49, 7.16, 16.75], [7.49, 0.55, 17.74], [7.49, 3.36, 18.71], [7.49, 6.2, 19.67], [7.49, 8.99, 20.6], [7.49, 2.38, 21.6], [7.48, 5.2, 22.52], [1.6, 7.89, 11.48]], "top_of_the_easiest_route_A": [[0.0, 9.08, 0.0], [0.0, 6.04, 1.29], [0.0, 6.04, 24.32], [2.99, 9.08, 0.0], [2.99, 6.04, 1.29], [2.99, 6.04, 24.32], [5.99, 9.08, 0.0], [5.99, 6.04, 1.29], [5.99, 6.04, 24.32], [1.5, 4.19, 0.0], [1.5, 1.36, 1.3], [1.5, 7.98, 1.96], [1.5, 7.98, 23.66], [1.5, 1.36, 24.31], [4.49, 4.19, 0.0], [4.49, 1.36, 1.3], [4.49, 7.98, 1.96], [4.49, 7.98, 23.66], [4.49, 1.36, 24.31], [7.48, 4.19, 0.0], [7.48, 1.36, 1.3], [7.48, 7.98, 1.96], [7.48, 7.98, 23.66], [7.48, 1.36, 24.31], [0.01, 3.27, 2.1], [0.01, 0.41, 3.09], [0.01, 7.11, 4.06], [0.02, 4.27, 5.02], [0.02, 1.44, 5.92], [0.03, 8.08, 6.93], [0.04, 5.27, 7.87], [0.04, 2.43, 8.78], [0.05, 9.1, 9.75], [0.08, 6.31, 10.82], [0.05, 3.43, 11.52], [0.04, 0.34, 12.81], [-0.01, 3.36, 14.09], [-0.0, 6.24, 14.79], [-0.02, 9.03, 15.84], [-0.03, 2.35, 16.84], [-0.03, 5.21, 17.75], [-0.03, 8.03, 18.68], [-0.02, 1.39, 19.69], [-0.02, 4.23, 20.59], [-0.01, 7.08, 21.55], [-0.01, 0.38, 22.52], [-0.01, 3.26, 23.51], [3.0, 3.27, 2.1], [3.0, 0.41, 3.09], [3.01, 7.11, 4.06], [3.01, 4.27, 5.01], [3.01, 1.44, 5.92], [3.01, 8.08, 6.92], [3.01, 5.27, 7.83], [3.02, 2.43, 8.76], [3.02, 9.1, 9.75], [3.09, 6.25, 10.79], [3.03, 3.41, 11.52], [3.07, 0.64, 12.74], [2.99, 3.3, 14.12], [2.96, 6.03, 14.98], [2.95, 9.02, 15.91], [2.97, 2.33, 16.86], [2.96, 5.19, 17.81], [2.97, 8.02, 18.71], [2.97, 1.38, 19.7], [2.98, 4.22, 20.61], [2.98, 7.08, 21.56], [2.99, 0.38, 22.53], [2.98, 3.26, 23.51], [6.0, 3.27, 2.1], [6.0, 0.4, 3.09], [6.0, 7.11, 4.06], [6.0, 4.27, 5.01], [6.01, 1.43, 5.92], [6.01, 8.09, 6.92], [6.02, 5.26, 7.84], [6.02, 2.42, 8.76], [6.02, 9.11, 9.7], [6.05, 6.24, 10.75], [6.02, 3.42, 11.51], [6.05, 0.54, 12.74], [5.97, 3.35, 14.09], [5.94, 6.16, 14.86], [5.92, 9.02, 15.87], [5.96, 2.34, 16.84], [5.96, 5.2, 17.78], [5.96, 8.03, 18.69], [5.97, 1.38, 19.69], [5.97, 4.23, 20.61], [5.98, 7.08, 21.56], [5.98, 0.38, 22.52], [5.98, 3.26, 23.51], [1.5, 5.19, 3.1], [1.51, 2.38, 4.01], [1.51, 8.98, 5.0], [1.52, 6.19, 5.94], [1.52, 3.34, 6.91], [1.53, 0.54, 7.86], [1.55, 7.17, 8.92], [1.55, 4.36, 9.77], [1.52, 1.45, 10.86], [1.62, 5.12, 12.85], [3.53, 7.96, 13.79], [1.5, 1.37, 14.75], [1.45, 4.22, 15.89], [1.47, 7.1, 16.73], [1.46, 0.47, 17.76], [1.47, 3.28, 18.7], [1.48, 6.14, 19.68], [1.48, 8.94, 20.61], [1.48, 2.34, 21.6], [1.49, 5.17, 22.52], [4.5, 5.19, 3.1], [4.5, 2.38, 4.01], [4.51, 8.98, 5.01], [4.51, 6.19, 5.94], [4.51, 3.34, 6.91], [4.49, 0.54, 7.85], [4.51, 7.14, 8.85], [4.5, 4.36, 9.76], [4.52, 1.51, 10.78], [4.57, 8.23, 11.51], [4.49, 5.23, 12.83], [4.5, 1.38, 14.76], [4.48, 4.23, 15.89], [4.46, 7.08, 16.75], [4.46, 0.47, 17.76], [4.47, 3.28, 18.71], [4.47, 6.14, 19.68], [4.47, 8.94, 20.61], [4.48, 2.34, 21.6], [4.48, 5.17, 22.52], [7.49, 5.19, 3.1], [7.5, 2.37, 4.01], [7.5, 8.98, 5.01], [7.5, 6.19, 5.94], [7.51, 3.34, 6.92], [7.54, 0.54, 7.86], [7.53, 7.14, 8.85], [7.54, 4.35, 9.76], [7.54, 1.51, 10.84], [7.44, 8.19, 11.48], [7.43, 5.19, 12.83], [7.3, 8.12, 14.09], [7.48, 1.43, 14.78], [7.46, 4.3, 15.84], [7.45, 7.09, 16.75], [7.46, 0.45, 17.71], [7.46, 3.29, 18.7], [7.46, 6.14, 19.67], [7.47, 8.94, 20.6], [7.47, 2.35, 21.6], [7.48, 5.17, 22.52], [0.57, 7.51, 12.83]]}, "notes_on_the_results": {"doubts": ["For P in place of Al, with one Al vacancy, at the boundary: its route along [1-30] passes a form with an atom on another element's site, and such routes weren't sought systematically."]}, "run_times": ["search for forms and paths on the learned potential PET-MAD, 3 runs (155 atoms): 25 to 3,948 s each on 16 vCPUs (AMD EPYC, AMD EPYC 9755).", "r²SCAN relaxations of forms, paths and saddles in our DFT code, 47 runs (127 to 155 atoms): 212 to 3,262 s each on 8 vCPUs (AMD EPYC, AMD EPYC 9755, Intel Xeon, Intel Xeon 6975P-C).", "search for forms and paths on the learned potential PET-MAD, 20 runs (127 to 155 atoms): 2 to 371 s each on 8 vCPUs (AMD EPYC, AMD EPYC 9755, Intel Xeon).", "r²SCAN relaxations of forms, paths and saddles in our DFT code, 53 runs (155 atoms): 11 to 72 s each on one H100.", "force constants on the learned potential PET-MAD, from which DFT's optimiser starts, 47 runs (155 atoms): 34 to 101 s each on 8 vCPUs (AMD EPYC 9755).", "r²SCAN single point, with a search for lower electronic states, in our DFT code, 15 runs (127 to 155 atoms): 41 to 56 s each on one H100.", "PBEsol stresses of the perfect crystal, for its lattice, in our DFT code (2 atoms): 8 s on 16 vCPUs (AMD EPYC).", "PBEsol single point, with a search for lower electronic states, in our DFT code, 5 runs (127 to 155 atoms): 18 to 41 s each on one H100.", "RPBE stresses of the perfect crystal, for its lattice, in our DFT code (2 atoms): 8 s on 16 vCPUs (AMD EPYC).", "RPBE single point, with a search for lower electronic states, in our DFT code, 5 runs (127 to 155 atoms): 18 to 24 s each on one H100.", "r²SCAN single point, with a search for lower electronic states, in our DFT code, 2 runs (128 to 156 atoms): 322 to 903 s each on 16 vCPUs (AMD EPYC).", "PBEsol single point, with a search for lower electronic states, in our DFT code (156 atoms): 20 s on one H200.", "RPBE single point, with a search for lower electronic states, in our DFT code (156 atoms): 16 s on one H200.", "PBEsol single point, with a search for lower electronic states, in our DFT code (128 atoms): 93 s on 16 vCPUs (AMD EPYC).", "RPBE single point, with a search for lower electronic states, in our DFT code (128 atoms): 83 s on 16 vCPUs (AMD EPYC)."]}